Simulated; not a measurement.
{"series": "The 180° wall on (10-10), the zigzag inversion boundary IDB*, in GaN, on its own relaxed lattice, with a defect at (0.667, 0.333, 0) of the non-polar parent's cell, in a supercell of 216 sites", "what_changes": "the defect", "about": "These values are gathered from the members' own records, and the series may have further members that aren't given here. A pair of members is compared in the methods that have both. The methods disagree on it if two put it in opposite orders, each by more than any stated margin, and it's otherwise too close to tell if one is within that margin. Signs are counted likewise. A percentage is null where the mean size is within the margin. Agreement between methods doesn't show that they're right.", "quantities": [{"quantity": "the defect's binding energy to the wall, in eV", "methods_and_checks": ["Plane-wave PAW DFT at 0 K in the DFT code. The structures are r²SCAN+rVV10's, and the other methods are single points on those, scaled to their own lattices. No measured binding energy was found. In cells of 1.5 to 2.25 times the area, those of 54 cases in wurtzites changed on average by 7% of their mean size (one more took another form), three in PbTiO₃ by 27% and nine in HfO₂ by 23%."], "members": [{"member": "As in place of N, neutral", "r²SCAN+rVV10": 0.025, "r²SCAN": 0.024, "PBEsol": 0.022, "LDA": 0.023, "HSE06": 0.025}, {"member": "F in place of N, with a charge of +2", "r²SCAN+rVV10": 0.365, "r²SCAN": 0.353, "PBEsol": 0.343, "LDA": 0.362, "HSE06": 0.357}, {"member": "O in place of N, with a charge of +1", "r²SCAN+rVV10": 0.196, "r²SCAN": 0.195, "PBEsol": 0.189, "LDA": 0.197, "HSE06": 0.197}, {"member": "P in place of N, neutral", "r²SCAN+rVV10": 0.018, "r²SCAN": 0.017, "PBEsol": 0.015, "LDA": 0.016, "HSE06": 0.018}, {"member": "a proton bound to N, with a charge of +1", "r²SCAN+rVV10": 0.586, "r²SCAN": 0.547, "PBEsol": 0.546, "LDA": 0.585, "HSE06": 0.552}, {"member": "a vacancy of N, with a charge of +1", "r²SCAN+rVV10": 0.265, "r²SCAN": 0.255, "PBEsol": 0.236, "LDA": 0.251, "HSE06": 0.245}, {"member": "a vacancy of N, with a charge of +3", "note": "In PBEsol the filled and empty levels of one structure lie only 0.14 eV apart, so its charges may not be where they are named. In LDA the filled and empty levels of one structure lie only 0.10 eV apart, so its charges may not be where they are named.", "r²SCAN+rVV10": 0.479, "r²SCAN": 0.459, "PBEsol": 0.446, "LDA": 0.474, "HSE06": 0.46}], "agreement": {"margin": 0.02, "all methods": {"on_each_member's_sign": {"agree": 6, "disagree": 0, "too_close_to_tell": 1}, "on_each_pair's_order": {"agree": 20, "disagree": 0, "too_close_to_tell": 1}}, "r²SCAN against r²SCAN+rVV10": {"on_each_member's_sign": {"agree": 6, "disagree": 0, "too_close_to_tell": 1}, "on_each_pair's_order": {"agree": 20, "disagree": 0, "too_close_to_tell": 1}, "mean_difference": -0.012, "mean_absolute_difference_as_percent_of_the_mean_size": 4.3, "mean_absolute_difference_in_changes_between_members_as_percent_of_their_mean_size": 5.9}, "PBEsol against r²SCAN+rVV10": {"on_each_member's_sign": {"agree": 6, "disagree": 0, "too_close_to_tell": 1}, "on_each_pair's_order": {"agree": 20, "disagree": 0, "too_close_to_tell": 1}, "mean_difference": -0.0196, "mean_absolute_difference_as_percent_of_the_mean_size": 7.1, "mean_absolute_difference_in_changes_between_members_as_percent_of_their_mean_size": 6.9}, "LDA against r²SCAN+rVV10": {"on_each_member's_sign": {"agree": 6, "disagree": 0, "too_close_to_tell": 1}, "on_each_pair's_order": {"agree": 20, "disagree": 0, "too_close_to_tell": 1}, "mean_difference": -0.00371, "mean_absolute_difference_as_percent_of_the_mean_size": 1.4, "mean_absolute_difference_in_changes_between_members_as_percent_of_their_mean_size": 1.9}, "HSE06 against r²SCAN+rVV10": {"on_each_member's_sign": {"agree": 6, "disagree": 0, "too_close_to_tell": 1}, "on_each_pair's_order": {"agree": 20, "disagree": 0, "too_close_to_tell": 1}, "mean_difference": -0.0114, "mean_absolute_difference_as_percent_of_the_mean_size": 4.2, "mean_absolute_difference_in_changes_between_members_as_percent_of_their_mean_size": 5.9}}}, {"quantity": "the barrier of the step through the defect, as the mean of its two directions, less the clean wall's, in eV", "methods_and_checks": ["Plane-wave PAW DFT at 0 K in the DFT code. The structures are r²SCAN+rVV10's, and the other methods are single points on those, scaled to their own lattices. These barriers are for a periodic cell, and none has been checked against a measurement. In AlN eight defects' effects on one changed by 100% of their mean size, on average, in a cell of twice the area. The wall was held flat, so that all the rows of atoms in one plane reverse together. A wall that moves row by row meets lower barriers."], "members": [{"member": "As in place of N, neutral", "r²SCAN+rVV10": 0.103, "r²SCAN": 0.116, "PBEsol": 0.082, "LDA": 0.082, "HSE06": 0.135}, {"member": "F in place of N, with a charge of +2", "r²SCAN+rVV10": -0.338, "r²SCAN": -0.313, "PBEsol": -0.347, "LDA": -0.379, "HSE06": -0.27}, {"member": "O in place of N, with a charge of +1", "note": "Band 2 didn't fully converge, and the largest force at its top is 0.01 eV/Å.", "r²SCAN+rVV10": -0.177, "r²SCAN": -0.169, "PBEsol": -0.182, "LDA": -0.19, "HSE06": -0.157}, {"member": "P in place of N, neutral", "r²SCAN+rVV10": 0.128, "r²SCAN": 0.14, "PBEsol": 0.111, "LDA": 0.11, "HSE06": 0.155}, {"member": "a proton bound to N, with a charge of +1", "r²SCAN+rVV10": -0.394, "r²SCAN": -0.366, "PBEsol": -0.397, "LDA": -0.431, "HSE06": -0.366}, {"member": "a vacancy of N, with a charge of +1", "r²SCAN+rVV10": -0.395, "r²SCAN": -0.386, "PBEsol": -0.4, "LDA": -0.418, "HSE06": -0.363}, {"member": "a vacancy of N, with a charge of +3", "note": "In PBEsol the filled and empty levels of one structure lie only 0.14 eV apart, so its charges may not be where they are named. In LDA the filled and empty levels of one structure lie only 0.10 eV apart, so its charges may not be where they are named.", "r²SCAN+rVV10": -0.747, "r²SCAN": -0.719, "PBEsol": -0.759, "LDA": -0.79, "HSE06": -0.687}], "agreement": {"margin": 0.02, "all methods": {"on_each_member's_sign": {"agree": 7, "disagree": 0}, "on_each_pair's_order": {"agree": 19, "disagree": 0, "too_close_to_tell": 2}}, "r²SCAN against r²SCAN+rVV10": {"on_each_member's_sign": {"agree": 7, "disagree": 0}, "on_each_pair's_order": {"agree": 20, "disagree": 0, "too_close_to_tell": 1}, "mean_difference": 0.0176, "mean_absolute_difference_as_percent_of_the_mean_size": 5.4, "mean_absolute_difference_in_changes_between_members_as_percent_of_their_mean_size": 2.9}, "PBEsol against r²SCAN+rVV10": {"on_each_member's_sign": {"agree": 7, "disagree": 0}, "on_each_pair's_order": {"agree": 20, "disagree": 0, "too_close_to_tell": 1}, "mean_difference": -0.0103, "mean_absolute_difference_as_percent_of_the_mean_size": 3.2, "mean_absolute_difference_in_changes_between_members_as_percent_of_their_mean_size": 2.2}, "LDA against r²SCAN+rVV10": {"on_each_member's_sign": {"agree": 7, "disagree": 0}, "on_each_pair's_order": {"agree": 20, "disagree": 0, "too_close_to_tell": 1}, "mean_difference": -0.028, "mean_absolute_difference_as_percent_of_the_mean_size": 8.6, "mean_absolute_difference_in_changes_between_members_as_percent_of_their_mean_size": 4.0}, "HSE06 against r²SCAN+rVV10": {"on_each_member's_sign": {"agree": 7, "disagree": 0}, "on_each_pair's_order": {"agree": 19, "disagree": 0, "too_close_to_tell": 2}, "mean_difference": 0.0381, "mean_absolute_difference_as_percent_of_the_mean_size": 11.7, "mean_absolute_difference_in_changes_between_members_as_percent_of_their_mean_size": 5.6}}}, {"quantity": "the highest climb to pass the defect, in the harder direction, less the clean wall's barrier, in eV", "methods_and_checks": ["Plane-wave PAW DFT at 0 K in the DFT code. The structures are r²SCAN+rVV10's, and the other methods are single points on those, scaled to their own lattices. These barriers are for a periodic cell, and none has been checked against a measurement. In AlN eight defects' effects on one changed by 100% of their mean size, on average, in a cell of twice the area. The wall was held flat, so that all the rows of atoms in one plane reverse together. A wall that moves row by row meets lower barriers."], "members": [{"member": "As in place of N, neutral", "r²SCAN+rVV10": 0.273, "r²SCAN": 0.29, "PBEsol": 0.244, "LDA": 0.243, "HSE06": 0.322}, {"member": "F in place of N, with a charge of +2", "r²SCAN+rVV10": 0.431, "r²SCAN": 0.415, "PBEsol": 0.396, "LDA": 0.416, "HSE06": 0.423}, {"member": "O in place of N, with a charge of +1", "note": "Band 2 didn't fully converge, and the largest force at its top is 0.01 eV/Å.", "r²SCAN+rVV10": 0.212, "r²SCAN": 0.209, "PBEsol": 0.202, "LDA": 0.21, "HSE06": 0.211}, {"member": "P in place of N, neutral", "r²SCAN+rVV10": 0.29, "r²SCAN": 0.305, "PBEsol": 0.265, "LDA": 0.265, "HSE06": 0.33}, {"member": "a proton bound to N, with a charge of +1", "r²SCAN+rVV10": 0.709, "r²SCAN": 0.703, "PBEsol": 0.669, "LDA": 0.667, "HSE06": 0.705}, {"member": "a vacancy of N, with a charge of +1", "r²SCAN+rVV10": 0.274, "r²SCAN": 0.267, "PBEsol": 0.243, "LDA": 0.257, "HSE06": 0.261}, {"member": "a vacancy of N, with a charge of +3", "note": "In PBEsol the filled and empty levels of one structure lie only 0.14 eV apart, so its charges may not be where they are named. In LDA the filled and empty levels of one structure lie only 0.10 eV apart, so its charges may not be where they are named.", "r²SCAN+rVV10": 0.51, "r²SCAN": 0.494, "PBEsol": 0.457, "LDA": 0.484, "HSE06": 0.531}], "agreement": {"margin": 0.02, "all methods": {"on_each_member's_sign": {"agree": 7, "disagree": 0}, "on_each_pair's_order": {"agree": 18, "disagree": 0, "too_close_to_tell": 3}}, "r²SCAN against r²SCAN+rVV10": {"on_each_member's_sign": {"agree": 7, "disagree": 0}, "on_each_pair's_order": {"agree": 18, "disagree": 0, "too_close_to_tell": 3}, "mean_difference": -0.00229, "mean_absolute_difference_as_percent_of_the_mean_size": 3.0, "mean_absolute_difference_in_changes_between_members_as_percent_of_their_mean_size": 7.8}, "PBEsol against r²SCAN+rVV10": {"on_each_member's_sign": {"agree": 7, "disagree": 0}, "on_each_pair's_order": {"agree": 18, "disagree": 0, "too_close_to_tell": 3}, "mean_difference": -0.0319, "mean_absolute_difference_as_percent_of_the_mean_size": 8.3, "mean_absolute_difference_in_changes_between_members_as_percent_of_their_mean_size": 7.8}, "LDA against r²SCAN+rVV10": {"on_each_member's_sign": {"agree": 7, "disagree": 0}, "on_each_pair's_order": {"agree": 18, "disagree": 0, "too_close_to_tell": 3}, "mean_difference": -0.0224, "mean_absolute_difference_as_percent_of_the_mean_size": 5.8, "mean_absolute_difference_in_changes_between_members_as_percent_of_their_mean_size": 7.5}, "HSE06 against r²SCAN+rVV10": {"on_each_member's_sign": {"agree": 7, "disagree": 0}, "on_each_pair's_order": {"agree": 18, "disagree": 0, "too_close_to_tell": 3}, "mean_difference": 0.012, "mean_absolute_difference_as_percent_of_the_mean_size": 5.0, "mean_absolute_difference_in_changes_between_members_as_percent_of_their_mean_size": 14.5}}}]}